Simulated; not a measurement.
{"formula": "YNi4Sn", "space_group": "Cmmm", "property": "plasma frequency and Fermi velocity", "method": {"name": "r²SCAN", "program": "Our DFT code and BoltzTraP2 26.3.1", "known_error": "In our tests on 28 metals, its plasma frequencies missed the measured ones by 13% in the median and were mostly too high, most of all in the magnets Fe and FeSn, at 1.7 and 2.6 times the measured."}, "notes": ["BoltzTraP2 interpolated the bands from 963 irreducible k-points. The sums over the Fermi surface are at 300 K, without spin–orbit coupling. The plasma frequency is Drude's, unscreened. All electrons are taken to have one mean free path λ, which isn't calculated. Correlations that make electrons heavier are left out."], "values": {"plasma_frequency_eV": 4.33, "rms_fermi_velocity_1e5_m_per_s": 3.66, "resistivity_times_mean_free_path_1e-16_ohm_m2": 10.7, "lowest_plasma_frequency_eV": 3.93, "highest_plasma_frequency_eV": 4.91, "resistivity_times_mean_free_path_along_best_axis_1e-16_ohm_m2": 9.26, "resistivity_times_mean_free_path_along_worst_axis_1e-16_ohm_m2": 12.1}, "structure": {"cell": {"a": 5.008, "b": 8.818, "c": 4.074}, "sites": [["Y", "2a", 0, 0, 0], ["Ni", "4f", 0.25, 0.25, 0.5], ["Ni", "4i", 0, 0.3145, 0], ["Sn", "2c", 0.5, 0, 0.5]], "relaxed_in": "r²SCAN", "starting_structure": "a guess, made by putting other elements into another crystal's structure, and relaxing or resizing it with learned potentials"}, "ground_state": {"method": "r²SCAN", "program": "our DFT code", "energy_above_hull_meV_per_atom": 19, "magnetic_order": "none"}, "repeats": [{"of": "a sum over the Fermi surface", "report": ["Fermi surface at 300 K, on the structure that our DFT code relaxed, by BoltzTraP2 on VASP's bands in r²SCAN without spin–orbit coupling.", "The plasma frequency is 4.91 eV along b, 4.09 along a and 3.93 along c, with a root mean square of 4.33. The root-mean-square velocity is 3.65 × 10⁵ m/s. On its own k-mesh and at 300 K, this sum has 0.81 states per eV and atom at the Fermi level.", "With one mean free path for all electrons, the resistivity times that path is 9.29 × 10⁻¹⁶ Ω m² along b, 11.2 along c and 12.1 along a, with a harmonic mean of 10.7.", "Each run chooses its own uniform k-mesh, which here has 6,528 points, so part of any difference from another run may be the mesh's."], "run_times": {"this_calculation": ["BoltzTraP2, band interpolation and Boltzmann transport, 3 runs (6 atoms, 6 bands): from 7 s (381 irreducible k-points) to 12 s (963 irreducible k-points) on 4 vCPUs, summing to 27 s."]}}], "notes_on_the_results": {"notes": ["The plasma frequency is 4.91 eV along b, 4.08 along a and 3.93 along c, with a root mean square of 4.33. On their own k-mesh, these sums have 0.81 states per eV and atom at the Fermi level.", "The resistivity times λ is 9.26 × 10⁻¹⁶ Ω m² along b, 11.2 along c and 12.1 along a, with a harmonic mean of 10.7."]}, "run_times": {"this_property": ["Our DFT code, r²SCAN single point with band energies, 3 runs (6 atoms, 504 k-points): from 17 s (bands at 150 k-points) to 30 s (bands at 320 k-points) on 4 vCPUs (AMD EPYC), summing to 68 s.", "Our DFT code, r²SCAN single point with band energies, 2 runs (6 atoms, 504 k-points): 9 s (bands at 381 k-points) and 13 s (bands at 963 k-points) on 16 vCPUs (AMD EPYC).", "BoltzTraP2, band interpolation and Boltzmann transport, 3 runs (6 atoms, 6 bands): from 6 s (150 irreducible k-points) to 13 s (963 irreducible k-points) on 4 vCPUs (Intel Xeon), summing to 30 s.", "Together these used 12 vCPU-minutes."]}}